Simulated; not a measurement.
{"series": "Adsorption of HCl on monoclinic HfO₂(-111), beyond DFT", "what_changes": "how the surface is ended", "about": "These values are gathered from the members' own records, and the series may have further members that aren't given here. A pair of members is compared in the methods that have both. The methods disagree on it if two put it in opposite orders, each by more than any stated margin, and it's otherwise too close to tell if one is within that margin. Signs are counted likewise. A percentage is null where the mean size is within the margin. Agreement between methods doesn't show that they're right.", "quantities": [{"quantity": "adsorption energy, in eV", "methods_and_checks": ["Plane-wave PAW DFT, with one adsorbate in a periodic slab's cell. A learned potential proposed the poses, r²SCAN+rVV10 relaxed the best, and the other functionals took its lowest structure, which they relaxed again on metals and left as it was elsewhere, so another form may be lower in them. Each value is for the lowest structure found in which the adsorbate stays whole, counted from the clean slab and the free adsorbate, and is negative for binding. A member that reacted in every start, or in effect in its lowest structure, is missing. Reactions weren't searched for and no barrier was calculated, so a member with no remark on a lower product may be only metastable too. Members can also differ in their cell, as each one's coverage shows, and unlike surfaces in their slab's thickness and in how fully they're ended. The methods beyond DFT are single points on r²SCAN+rVV10's structures. The RPA takes the whole slab and PBEsol's orbitals, and rSE adds renormalised single excitations. A CCSD(T)-corrected value is RPA+rSE's on the slab, or failing that r²SCAN+rVV10's, plus CCSD(T)'s difference from it on a capped cluster."], "members": [{"member": "chlorinated monoclinic HfO₂(-111), with 2.3 terminal Cl and 6.9 bridging Cl per nm²", "note": "0.8 per nm²; hydrogen-bonded; in r²SCAN+rVV10 its class is unchecked against measurements; in RPA+rSE its class is unchecked against measurements", "RPA+rSE": -0.26, "RPA": -0.2, "r²SCAN+rVV10": -0.28, "rev-vdW-DF2": -0.26, "RPBE-D3": -0.25, "HSE06-D3": -0.32, "ωB97M-V": -0.28}, {"member": "fluorinated monoclinic HfO₂(-111), with 18.3 F per nm²", "note": "0.8 per nm²; Cl bonded to the surface's Hf at 3.02 Å, hydrogen-bonded, with 1 Hf–F bond of the slab opened; counted from a metastable form of the clean slab; in r²SCAN+rVV10 its class is unchecked against measurements; in RPA+rSE its class is unchecked against measurements", "RPA+rSE": -0.36, "RPA": -0.29, "r²SCAN+rVV10": -0.4, "rev-vdW-DF2": -0.28, "RPBE-D3": -0.14, "HSE06-D3": -0.42, "ωB97M-V": -0.36}, {"member": "hydroxylated monoclinic HfO₂(-111), with 2.3 terminal OH and 2.3 bridging OH per nm²", "note": "0.8 per nm²; Cl bonded to the surface's Hf at 3.02 Å, hydrogen-bonded; the search also met a lower product of a reaction, at -1.68 eV in r²SCAN+rVV10; in r²SCAN+rVV10 its class is unchecked against measurements; in RPA+rSE its class is unchecked against measurements", "RPA+rSE": -0.59, "RPA": -0.45, "r²SCAN+rVV10": -0.61, "rev-vdW-DF2": -0.51, "RPBE-D3": -0.47, "HSE06-D3": -0.6, "ωB97M-V": -0.59}, {"member": "hydroxylated monoclinic HfO₂(-111), with 2.3 terminal OH, 2.3 bridging OH and 2.3 H₂O per nm²", "note": "0.8 per nm²; hydrogen-bonded; the search also met a lower product of a reaction, at -1.73 eV in r²SCAN+rVV10; in r²SCAN+rVV10 its class is unchecked against measurements; in RPA+rSE its class is unchecked against measurements", "RPA+rSE": -0.32, "RPA": -0.19, "r²SCAN+rVV10": -0.46, "rev-vdW-DF2": -0.4, "RPBE-D3": -0.38, "HSE06-D3": -0.45, "ωB97M-V": -0.33}], "agreement": {"margin": 0.05, "all methods": {"on_each_member's_sign": {"agree": 4, "disagree": 0}, "on_each_pair's_order": {"agree": 3, "disagree": 2, "too_close_to_tell": 1}}, "RPA against RPA+rSE": {"on_each_member's_sign": {"agree": 4, "disagree": 0}, "on_each_pair's_order": {"agree": 4, "disagree": 0, "too_close_to_tell": 2}, "mean_difference": 0.1, "mean_absolute_difference_as_percent_of_the_mean_size": 26.1, "mean_absolute_difference_in_changes_between_members_as_percent_of_their_mean_size": 29.1}, "r²SCAN+rVV10 against RPA+rSE": {"on_each_member's_sign": {"agree": 4, "disagree": 0}, "on_each_pair's_order": {"agree": 5, "disagree": 0, "too_close_to_tell": 1}, "mean_difference": -0.055, "mean_absolute_difference_as_percent_of_the_mean_size": 14.4, "mean_absolute_difference_in_changes_between_members_as_percent_of_their_mean_size": 36.9}, "rev-vdW-DF2 against RPA+rSE": {"on_each_member's_sign": {"agree": 4, "disagree": 0}, "on_each_pair's_order": {"agree": 4, "disagree": 0, "too_close_to_tell": 2}, "mean_difference": 0.02, "mean_absolute_difference_as_percent_of_the_mean_size": 15.7, "mean_absolute_difference_in_changes_between_members_as_percent_of_their_mean_size": 54.4}, "RPBE-D3 against RPA+rSE": {"on_each_member's_sign": {"agree": 4, "disagree": 0}, "on_each_pair's_order": {"agree": 4, "disagree": 1, "too_close_to_tell": 1}, "mean_difference": 0.0725, "mean_absolute_difference_as_percent_of_the_mean_size": 26.8, "mean_absolute_difference_in_changes_between_members_as_percent_of_their_mean_size": 92.2}, "HSE06-D3 against RPA+rSE": {"on_each_member's_sign": {"agree": 4, "disagree": 0}, "on_each_pair's_order": {"agree": 5, "disagree": 0, "too_close_to_tell": 1}, "mean_difference": -0.065, "mean_absolute_difference_as_percent_of_the_mean_size": 17.0, "mean_absolute_difference_in_changes_between_members_as_percent_of_their_mean_size": 35.0}, "ωB97M-V against RPA+rSE": {"on_each_member's_sign": {"agree": 4, "disagree": 0}, "on_each_pair's_order": {"agree": 4, "disagree": 0, "too_close_to_tell": 2}, "mean_difference": -0.0075, "mean_absolute_difference_as_percent_of_the_mean_size": 2.0, "mean_absolute_difference_in_changes_between_members_as_percent_of_their_mean_size": 6.8}}}]}